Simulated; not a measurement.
{"subject": "Diffusion of F as an interstitial along the coincidence interface of tetragonal MoSi2(110) with Si-terminated 3C-SiC(111)", "series": ["Interstitials diffusing along the coincidence interface of tetragonal MoSi2(110) with Si-terminated 3C-SiC(111), in which the moving element changes", "Diffusion of F as an interstitial along interfaces of MoSi2 (C11b), in which the liner or cap changes"], "method": "Plane-wave PAW r²SCAN, at a cutoff of 570 eV, with no spin–orbit coupling, zero-point energy, tunnelling or entropy. The periodic cell has 144 sites and one defect, 9.0 Å from its images. Its size is fixed, as are the atoms at its second interface, 13.5 Å away through the MoSi2 and 10.5 Å on the other side. The perfect crystal's cell has 81 sites, and meshes that are about as dense. The perfect crystal's lowest form was also relaxed in r²SCAN in a cell of 432 sites. That changes its lowest energy by -0.17 eV in r²SCAN, -0.16 eV in PBEsol and -0.16 eV in RPBE, and the segregation energies count from there. The perfect crystal's barriers are still the smaller cell's. A learned potential proposed the defect's forms and the hops between them, some of several atoms at once, from 4.5 Å into the MoSi2, where heights are negative, to 1.0 Å beyond the interface. The guest wasn't tried on the sites of the SiC or inside that, where it may lie lower. An optimiser of ours then relaxed on r²SCAN's forces the forms that might be lowest, and the forms and saddles of the lowest routes, aiming at 0.03 eV/Å, on 6 k-points and with a Gaussian smearing of 0.25 eV. Those runs had no spin. For some lesser hop it found only a path that stays under the route's top, and no saddle. Hops in which atoms pass from site to site in a ring round the cell, or that take an antisite about half its width from the rest of the defect, were left out. Each relaxed hop was traced from end to end, in steps that move no atom by more than about 1 Å, so a short one may have no points but its ends and its top. No frequencies were calculated. Each energy is a single point on 35 k-points, with a search for lower electronic states, extrapolated from a smearing of 0.15 eV. There the program solves a few k-points and interpolates to the rest, and the search's trials take a coarser mesh. The other methods are such single points on r²SCAN's deciding structures, on 35 k-points, scaled to their own volume of MoSi2: PBEsol (510 eV, lengths × 0.9978) and RPBE (510 eV, lengths × 1.0101). Lengths, charges and moments are r²SCAN's. A route is a chain of hops that carries F on without end, at least partly along the named direction, and its migration barrier is its highest point over that defect's lowest form. Each migration barrier counts from the lowest state in its own cell, so where the interface binds the mover it can have a higher one than the crystal and still carry more.", "known_errors": "In random cases without a gap, a second search, twice as hard and on another potential, changed the easiest direction's value by 0.03 eV on average (2% of the mean value), and by over 0.1 eV in 4 of 32, and the other direction's by 0.02 eV on average (1% of the mean value), and by over 0.1 eV in 3 of 32. In tests, mostly of metals' grain boundaries, a new search in a cell of about twice the area changed the easiest direction's value by 0.15 eV on average (8% of the mean value), and by over 0.1 eV in 7 of 12, and the other direction's by 0.13 eV on average (6% of the mean value), and by over 0.1 eV in 3 of 11. One ordered boundary or interface at 0 K isn't a real one, which is more disordered and has many routes. In MoSi2 and WSi2 a defect's energy can converge slowly with the cell's size. So a weak binding's sign may differ at a lower coverage. ", "lab_check": "This sort missed its lab check, of activation energies along wires' interfaces. Differences between liners or caps were off by 0.39 eV, or 128% of their measured size. Real liners and caps are often amorphous, and ours are crystals.", "clean_interface": {"method": "r²SCAN", "surface_cells_of_wire_and_partner": [4, 9], "angle_between_their_shortest_lattice_vectors_deg": 0.1, "wire_strain_percent": 0, "partner_principal_strains_percent": [-2.0, -2.3], "wire_thickness_A": 13.5, "partner_thickness_A": 10.5, "wire_atoms_in_a_full_layer": 12, "wire_atoms_added_at_the_interface": 0, "wires_outer_layers": [{"atoms": 12, "spacing_from_the_partners_first_layer_A": 2.42}], "pairs_across_the_interface": {"Mo-C": {"shortest_A": 3.04}, "Mo-Si": {"shortest_A": 2.52, "within_3.18_A": {"pairs_per_nm2": 9.9, "mean_A": 2.78}}, "Si-C": {"shortest_A": 3.09}, "Si-Si": {"shortest_A": 2.34, "within_2.66_A": {"pairs_per_nm2": 2.8, "mean_A": 2.4}}}, "work_of_separation_J_m2": 3.28, "work_of_parting_one_layer_within_the_wire_J_m2": 4.05, "found_by": "learned potentials' searches over translations and the number of the wire's formula units, with the lowest forms relaxed in r²SCAN. The orientation and termination were chosen, and the interface was kept sharp."}, "in_the_perfect_crystal": [{"defect": "F as an interstitial", "searched": {"PET-MAD": {"starts": 26, "forms": 2, "paths": 43}, "r²SCAN": {"forms": 2, "paths": 2}}, "forms": [{"form": "A", "F": {"neighbours_A": {"Si": [1.57]}, "next_atom_beyond_those_A": 1.97, "Voronoi_volume_A3": 10.6, "Bader_charge_e": -0.98}, "over_the_lowest_form_eV": {"r²SCAN": 0.0}}, {"form": "B", "F": {"neighbours_A": {"Si": [1.68]}, "next_atom_beyond_those_A": 2.13, "Voronoi_volume_A3": 10.2, "Bader_charge_e": -0.97}, "over_the_lowest_form_eV": {"r²SCAN": 0.08}}], "main_hops": [{"hop": 1, "between_forms": ["A", "B"], "atoms_that_move_A": [["F", 2.01]], "F_at_the_top": {"neighbours_A": {"Si": [1.67, 1.88], "Mo": [2.1]}, "next_atom_beyond_those_A": 2.51, "Voronoi_volume_A3": 10.1, "Bader_charge_e": -1.04}, "top_over_its_two_ends_eV": {"r²SCAN": [0.47, 0.39]}, "top_over_the_lowest_form_eV": {"r²SCAN": 0.47}}], "lowest_route_in_any_direction": {"hops_in_a_repeat": 2, "repeat_A": 3.2, "highest_hop": 1, "migration_barrier_eV": {"r²SCAN": 0.47, "PBEsol": 0.24, "RPBE": 0.29}}}], "at_the_interface": [{"defect": "F as an interstitial", "searched": {"PET-MAD": {"starts": 224, "forms": 53, "paths": 162}, "r²SCAN": {"forms": 11, "paths": 12, "further_tops_looked_at": 14}}, "forms": [{"form": "A", "F": {"height_A": -0.01, "neighbours_A": {"Si": [1.72, 1.82]}, "next_atom_beyond_those_A": 2.28, "Voronoi_volume_A3": 12.0, "Bader_charge_e": -0.98}, "over_the_lowest_form_eV": {"r²SCAN": 0.0}}, {"form": "B", "F": {"height_A": -0.07, "neighbours_A": {"Si": [1.71, 1.93]}, "next_atom_beyond_those_A": 2.21, "Voronoi_volume_A3": 11.5, "Bader_charge_e": -0.98}, "over_the_lowest_form_eV": {"r²SCAN": 0.24}}, {"form": "C", "F": {"height_A": -0.03, "neighbours_A": {"Si": [1.69, 1.95]}, "next_atom_beyond_those_A": 2.2, "Voronoi_volume_A3": 11.7, "Bader_charge_e": -0.98, "moment_muB": 0.0}, "over_the_lowest_form_eV": {"r²SCAN": 0.62}}, {"form": "D", "F": {"height_A": -0.0, "neighbours_A": {"Si": [1.68]}, "next_atom_beyond_those_A": 2.13, "Voronoi_volume_A3": 11.6, "Bader_charge_e": -0.95}, "over_the_lowest_form_eV": {"r²SCAN": 0.63}}, {"form": "E", "F": {"height_A": -0.22, "neighbours_A": {"Si": [1.79, 2.2, 2.23], "Mo": [2.13]}, "next_atom_beyond_those_A": 2.53, "Voronoi_volume_A3": 10.3, "Bader_charge_e": -0.95}, "over_the_lowest_form_eV": {"r²SCAN": 0.72}}, {"form": "F", "F": {"height_A": 0.02, "neighbours_A": {"Si": [1.64]}, "next_atom_beyond_those_A": 2.11, "Voronoi_volume_A3": 12.1, "Bader_charge_e": -0.93}, "over_the_lowest_form_eV": {"r²SCAN": 0.76}}, {"form": "G", "F": {"height_A": 0.02, "neighbours_A": {"Si": [1.64]}, "next_atom_beyond_those_A": 2.11, "Voronoi_volume_A3": 11.9, "Bader_charge_e": -0.94}, "over_the_lowest_form_eV": {"r²SCAN": 0.82}}, {"form": "H", "F": {"height_A": -0.25, "neighbours_A": {"Si": [1.74]}, "next_atom_beyond_those_A": 2.15, "Voronoi_volume_A3": 10.4}, "over_the_lowest_form_eV": {"r²SCAN": 1.09}}, {"form": "I", "F": {"height_A": -0.11, "neighbours_A": {"Si": [1.73, 1.88]}, "next_atom_beyond_those_A": 2.32, "Voronoi_volume_A3": 11.9, "Bader_charge_e": -0.99}, "atoms_between_sites": ["F", "Si"], "over_the_lowest_form_eV": {"r²SCAN": 1.45}}], "main_hops": [{"hop": 1, "between_forms": ["I", "C"], "atoms_that_move_A": [["Si", 0.84], ["F", 0.81]], "F_at_the_top": {"height_A": -0.11, "neighbours_A": {"Si": [1.73, 1.88]}, "next_atom_beyond_those_A": 2.32, "Voronoi_volume_A3": 11.9, "Bader_charge_e": -0.99}, "top": "Its higher end, as no barrier was found between the two.", "top_over_its_two_ends_eV": {"r²SCAN": [0.0, 0.83]}, "top_over_the_lowest_form_eV": {"r²SCAN": 1.45}}, {"hop": 2, "between_forms": ["E", "B"], "atoms_that_move_A": [["F", 2.14]], "F_at_the_top": {"height_A": -0.03, "neighbours_A": {"Si": [1.67, 1.95]}, "next_atom_beyond_those_A": 2.45, "Voronoi_volume_A3": 12.3, "Bader_charge_e": -0.99}, "top_over_its_two_ends_eV": {"r²SCAN": [0.93, 1.41]}, "top_over_the_lowest_form_eV": {"r²SCAN": 1.65}}, {"hop": 3, "between_forms": ["A", "D"], "atoms_that_move_A": [["F", 2.14]], "F_at_the_top": {"height_A": 0.01, "neighbours_A": {"Si": [1.99, 2.13, 2.16], "Mo": [2.18]}, "next_atom_beyond_those_A": 2.41, "Voronoi_volume_A3": 10.7, "Bader_charge_e": -0.94}, "top_over_its_two_ends_eV": {"r²SCAN": [1.82, 1.2]}, "top_over_the_lowest_form_eV": {"r²SCAN": 1.82}}, {"hop": 4, "between_forms": ["H", "G"], "atoms_that_move_A": [["F", 1.99]], "F_at_the_top": {"height_A": -0.09, "neighbours_A": {"Si": [1.81, 1.92]}, "next_atom_beyond_those_A": 2.45, "Voronoi_volume_A3": 11.7, "Bader_charge_e": -0.97}, "top_over_its_two_ends_eV": {"r²SCAN": [0.74, 1.01]}, "top_over_the_lowest_form_eV": {"r²SCAN": 1.83}}, {"hop": 5, "between_forms": ["A", "C"], "atoms_that_move_A": [["F", 2.52]], "F_at_the_top": {"height_A": 0.07, "neighbours_A": {"Si": [1.93, 2.13, 2.14, 2.49, 2.52], "Mo": [2.2], "C": [2.38]}, "next_atom_beyond_those_A": 2.71, "Voronoi_volume_A3": 10.7, "Bader_charge_e": -0.95}, "top_over_its_two_ends_eV": {"r²SCAN": [1.84, 1.23]}, "top_over_the_lowest_form_eV": {"r²SCAN": 1.84}}, {"hop": 6, "between_forms": ["G", "F"], "atoms_that_move_A": [["F", 3.09]], "F_at_the_top": {"height_A": -0.13, "neighbours_A": {"Si": [1.7]}, "next_atom_beyond_those_A": 2.08, "Voronoi_volume_A3": 10.8, "Bader_charge_e": -0.98, "moment_muB": 0.02}, "top_over_its_two_ends_eV": {"r²SCAN": [1.06, 1.12]}, "top_over_the_lowest_form_eV": {"r²SCAN": 1.88}}, {"hop": 7, "between_forms": ["A", "F"], "atoms_that_move_A": [["F", 3.56]], "F_at_the_top": {"height_A": -0.06, "neighbours_A": {"Si": [2.01, 2.1, 2.21, 2.32], "Mo": [2.11], "C": [2.4]}, "next_atom_beyond_those_A": 2.62, "Voronoi_volume_A3": 10.5, "Bader_charge_e": -0.92}, "top_over_its_two_ends_eV": {"r²SCAN": [1.91, 1.14]}, "top_over_the_lowest_form_eV": {"r²SCAN": 1.91}}], "lowest_route_along_[-111]": {"hops_in_a_repeat": 6, "repeat_A": {"[-111]": 9.04, "the normal to [-111]": 0.0}, "highest_hop": 5, "migration_barrier_eV": {"r²SCAN": 1.84, "PBEsol": 1.54, "RPBE": 1.57}}, "lowest_route_along_the_normal_to_[-111]": {"hops_in_a_repeat": 5, "repeat_A": {"[-111]": 4.5, "the normal to [-111]": 7.84}, "highest_hop": 7, "migration_barrier_eV": {"r²SCAN": 1.91, "PBEsol": 1.68, "RPBE": 1.65}}}], "result": {"in the perfect crystal": {"migration_barrier_eV": {"r²SCAN": 0.47, "PBEsol": 0.24, "RPBE": 0.29}}, "along [-111]": {"migration_barrier_eV": {"r²SCAN": 1.84, "PBEsol": 1.54, "RPBE": 1.57}}, "along the normal to [-111]": {"migration_barrier_eV": {"r²SCAN": 1.91, "PBEsol": 1.68, "RPBE": 1.65}}, "segregation_energy_eV_negative_if_bound": {"r²SCAN": -4.63, "PBEsol": -4.46, "RPBE": -4.3}, "easiest_top_over_the_lowest_state_in_the_perfect_crystal_eV": {"r²SCAN": -2.79, "PBEsol": -2.92, "RPBE": -2.73}, "easiest_direction_less_the_perfect_crystal_eV": {"r²SCAN": 1.38, "PBEsol": 1.3, "RPBE": 1.28}, "agreement": "The methods agree on the sign. In r²SCAN, PBEsol and RPBE the migration barrier is higher along the interface. They span 0.10 eV, or 7% of the largest.", "with_the_segregation_energy_counted": {"about": "That difference plus the segregation energy is the change in the activation energy of the flux that this defect carries, while it's dilute and in equilibrium with the perfect crystal. A strongly bound one soon fills its sites, and then gains less. Another defect may carry more.", "easiest_direction_less_the_perfect_crystal_eV": {"r²SCAN": -3.26, "PBEsol": -3.16, "RPBE": -3.02}, "agreement": "The methods agree on the sign. In r²SCAN, PBEsol and RPBE that flux has a lower activation energy along the interface. They span 0.24 eV, or 7% of the largest."}, "log10_rates": {"about": "The common logarithm of (kT/h) exp(−E/kT), per second, with that migration barrier as E. The prefactor is assumed, and entropies and correlation are left out, so it may be off by a few powers of ten. It's for a defect that is already there.", "at_100_C": {"easiest direction": {"r²SCAN": -12.0, "PBEsol": -7.9, "RPBE": -8.3, "spread": 4.1}, "perfect crystal": {"r²SCAN": 6.5, "PBEsol": 9.6, "RPBE": 9.0, "spread": 3.1}}, "at_400_C": {"easiest direction": {"r²SCAN": -0.6, "PBEsol": 1.6, "RPBE": 1.4, "spread": 2.2}, "perfect crystal": {"r²SCAN": 9.6, "PBEsol": 11.4, "RPBE": 11.0, "spread": 1.8}}}}, "structures": {"of": "F as an interstitial, at the interface, relaxed in r²SCAN", "cell_A": [[9.0347, 0.0, 0.0], [4.4959, 7.8367, 0.0], [-0.4958, 0.0552, 24.0466]], "interface_at_z_A": 12.02, "symbols": "Mo Si Si Mo Si Si Mo Si Si Mo Si Si Si Si Si Si Si Si Si Si Si C C C C C C C C C Mo Si Si Mo Si Si Mo Si Si Mo Si Si Mo Si Si Mo Si Si Mo Si Si Mo Si Si Mo Si Si Mo Si Si Mo Si Si Mo Si Si Mo Si Si Mo Si Si Mo Si Si Mo Si Si Mo Si Si Mo Si Si Mo Si Si Mo Si Si Si Si Si Si Si Si Si Si Si C C C C C C C C C Si Si Si Si Si Si Si Si Si C C C C C C C C C Si Si Si Si Si Si Si Si Si C C C C C C C C C F", "lowest_form_A": [[0.6, 0.37, 23.58], [2.88, 1.68, 23.28], [9.58, 2.96, 23.5], [5.13, 0.35, 23.55], [7.33, 1.66, 23.64], [5.14, 2.99, 23.62], [2.84, 4.3, 23.55], [5.07, 5.56, 23.64], [11.91, 6.91, 23.2], [7.38, 4.29, 23.73], [9.64, 5.6, 23.67], [7.32, 6.86, 23.5], [4.45, 2.6, 20.82], [7.48, 7.83, 20.81], [5.95, 5.2, 20.93], [1.46, 2.62, 20.82], [4.48, 7.85, 20.84], [2.94, 5.21, 20.77], [7.46, 2.6, 20.94], [10.46, 7.82, 20.77], [8.96, 5.22, 20.91], [2.94, 1.72, 21.39], [5.98, 6.99, 21.56], [4.38, 4.33, 21.5], [9.02, 1.74, 21.56], [11.99, 6.96, 21.32], [10.52, 4.35, 21.49], [5.92, 1.68, 21.5], [8.99, 6.99, 21.49], [7.46, 4.34, 21.49], [6.72, 6.19, 1.8], [8.98, 7.52, 1.72], [2.21, 0.96, 1.69], [11.25, 6.2, 1.79], [4.48, 7.51, 1.69], [6.72, 0.94, 1.76], [4.47, 2.27, 1.77], [6.74, 3.58, 1.81], [4.43, 4.89, 1.76], [9.0, 2.27, 1.8], [2.23, 3.58, 1.72], [8.98, 4.89, 1.81], [7.86, 4.24, 4.05], [10.13, 5.56, 3.99], [7.84, 6.85, 4.0], [3.34, 4.24, 4.02], [5.61, 5.55, 4.0], [12.36, 6.85, 4.0], [5.61, 0.32, 4.02], [7.88, 1.63, 4.0], [5.58, 2.92, 4.0], [1.09, 0.32, 4.02], [3.36, 1.63, 3.98], [10.11, 2.93, 4.01], [8.99, 2.29, 6.28], [2.22, 3.6, 6.27], [8.98, 4.89, 6.28], [4.48, 2.29, 6.25], [6.75, 3.6, 6.28], [4.45, 4.89, 6.25], [11.23, 6.2, 6.25], [4.47, 7.52, 6.24], [6.73, 0.98, 6.25], [6.72, 6.2, 6.28], [8.99, 7.51, 6.25], [2.21, 0.97, 6.23], [1.08, 0.33, 8.51], [3.34, 1.65, 8.46], [10.1, 2.93, 8.57], [5.61, 0.33, 8.48], [7.89, 1.65, 8.54], [5.61, 2.95, 8.49], [3.33, 4.26, 8.49], [5.62, 5.54, 8.52], [12.3, 6.85, 8.43], [7.87, 4.25, 8.57], [10.12, 5.56, 8.58], [7.85, 6.85, 8.52], [6.73, 6.23, 10.78], [8.99, 7.56, 10.74], [2.3, 1.0, 10.68], [11.26, 6.23, 10.73], [4.5, 7.18, 10.48], [6.64, 1.01, 10.67], [4.47, 2.32, 10.58], [6.72, 3.6, 10.82], [4.46, 4.82, 10.79], [9.03, 2.29, 10.86], [2.24, 3.59, 10.79], [9.01, 4.89, 10.97], [8.97, 5.17, 13.29], [7.52, 2.63, 13.29], [10.5, 7.76, 13.2], [6.02, 5.26, 13.22], [4.46, 2.56, 13.11], [7.39, 7.73, 13.19], [2.92, 5.24, 13.2], [1.39, 2.61, 13.26], [4.44, 7.84, 13.7], [7.47, 4.35, 13.97], [5.99, 1.7, 13.82], [8.96, 6.94, 13.86], [4.46, 4.34, 13.8], [2.93, 1.69, 13.8], [5.95, 6.94, 14.03], [10.49, 4.33, 13.93], [8.98, 1.76, 14.07], [11.97, 6.94, 14.0], [8.96, 6.94, 15.77], [7.47, 4.34, 15.83], [5.98, 1.72, 15.75], [5.97, 6.94, 15.89], [4.46, 4.34, 15.73], [2.95, 1.71, 15.72], [11.96, 6.94, 15.87], [10.48, 4.33, 15.8], [8.98, 1.76, 15.92], [7.48, 6.07, 16.47], [5.96, 3.46, 16.42], [4.46, 0.86, 16.37], [4.45, 6.06, 16.46], [2.96, 3.45, 16.38], [1.47, 0.86, 16.46], [10.45, 6.07, 16.43], [8.97, 3.49, 16.5], [7.47, 0.86, 16.47], [4.46, 0.86, 18.27], [7.46, 6.07, 18.36], [5.96, 3.47, 18.34], [1.47, 0.86, 18.33], [4.45, 6.07, 18.33], [2.96, 3.46, 18.28], [7.47, 0.86, 18.34], [10.46, 6.07, 18.31], [8.96, 3.48, 18.37], [7.46, 7.81, 18.94], [5.94, 5.21, 19.0], [4.46, 2.59, 18.93], [4.46, 7.83, 18.95], [2.94, 5.2, 18.9], [1.44, 2.61, 18.94], [10.46, 7.82, 18.9], [8.97, 5.22, 19.01], [7.46, 2.58, 19.01], [13.49, 8.16, 12.02]], "top_of_the_easiest_route_A": [[0.6, 0.37, 23.58], [2.88, 1.68, 23.28], [9.58, 2.96, 23.5], [5.13, 0.35, 23.55], [7.33, 1.66, 23.64], [5.14, 2.99, 23.62], [2.84, 4.3, 23.55], [5.07, 5.56, 23.64], [11.91, 6.91, 23.2], [7.38, 4.29, 23.73], [9.64, 5.6, 23.67], [7.32, 6.86, 23.5], [4.45, 2.6, 20.82], [7.48, 7.83, 20.81], [5.95, 5.2, 20.93], [1.46, 2.62, 20.82], [4.48, 7.85, 20.84], [2.94, 5.21, 20.77], [7.46, 2.6, 20.94], [10.46, 7.82, 20.77], [8.96, 5.22, 20.91], [2.94, 1.72, 21.39], [5.98, 6.99, 21.56], [4.38, 4.33, 21.5], [9.02, 1.74, 21.56], [11.99, 6.96, 21.32], [10.52, 4.35, 21.49], [5.92, 1.68, 21.5], [8.99, 6.99, 21.49], [7.46, 4.34, 21.49], [6.73, 6.19, 1.79], [8.99, 7.51, 1.72], [2.22, 0.96, 1.69], [11.26, 6.19, 1.79], [4.49, 7.51, 1.69], [6.73, 0.93, 1.75], [4.48, 2.27, 1.76], [6.74, 3.58, 1.81], [4.44, 4.88, 1.75], [9.0, 2.27, 1.79], [2.24, 3.57, 1.72], [8.99, 4.88, 1.81], [7.88, 4.23, 4.04], [10.15, 5.55, 3.99], [7.86, 6.84, 4.0], [3.36, 4.23, 4.01], [5.62, 5.55, 4.0], [12.38, 6.84, 4.0], [5.62, 0.32, 4.01], [7.9, 1.63, 4.0], [5.6, 2.92, 4.0], [1.11, 0.32, 4.01], [3.37, 1.63, 3.98], [10.13, 2.92, 4.0], [9.02, 2.28, 6.27], [2.24, 3.59, 6.25], [9.0, 4.89, 6.28], [4.5, 2.28, 6.24], [6.77, 3.6, 6.27], [4.48, 4.88, 6.24], [11.26, 6.19, 6.24], [4.5, 7.51, 6.23], [6.75, 0.97, 6.24], [6.75, 6.19, 6.26], [9.01, 7.5, 6.24], [2.23, 0.96, 6.23], [1.12, 0.32, 8.48], [3.37, 1.63, 8.46], [10.15, 2.93, 8.54], [5.62, 0.31, 8.45], [7.92, 1.64, 8.52], [5.63, 2.94, 8.5], [3.37, 4.24, 8.47], [5.64, 5.55, 8.51], [12.36, 6.83, 8.45], [7.9, 4.25, 8.58], [10.16, 5.55, 8.56], [7.87, 6.84, 8.53], [6.73, 6.24, 10.8], [9.03, 7.56, 10.77], [2.23, 0.98, 10.73], [11.32, 6.2, 10.7], [4.55, 7.29, 10.54], [6.67, 0.98, 10.59], [4.5, 2.29, 10.59], [6.77, 3.57, 10.86], [4.5, 4.82, 10.73], [9.09, 2.32, 10.79], [2.27, 3.59, 10.74], [9.05, 4.93, 10.94], [8.95, 5.16, 13.29], [7.47, 2.66, 13.37], [10.43, 7.74, 13.24], [5.99, 5.26, 13.21], [4.43, 2.56, 13.11], [7.37, 7.72, 13.19], [2.9, 5.24, 13.18], [1.37, 2.59, 13.22], [4.39, 7.86, 13.68], [7.44, 4.37, 13.99], [5.95, 1.7, 13.85], [8.91, 6.92, 13.89], [4.44, 4.34, 13.79], [2.91, 1.68, 13.79], [5.9, 6.96, 14.01], [10.47, 4.32, 13.91], [8.96, 1.78, 14.08], [11.93, 6.94, 14.0], [8.94, 6.94, 15.79], [7.45, 4.35, 15.85], [5.96, 1.72, 15.77], [5.93, 6.95, 15.88], [4.45, 4.34, 15.73], [2.93, 1.71, 15.72], [11.95, 6.94, 15.88], [10.47, 4.33, 15.79], [8.97, 1.76, 15.92], [7.44, 6.08, 16.48], [5.94, 3.46, 16.43], [4.44, 0.86, 16.39], [4.43, 6.06, 16.46], [2.95, 3.45, 16.38], [1.46, 0.86, 16.46], [10.43, 6.07, 16.43], [8.96, 3.5, 16.5], [7.46, 0.86, 16.47], [4.45, 0.86, 18.28], [7.45, 6.07, 18.36], [5.95, 3.47, 18.34], [1.46, 0.87, 18.33], [4.44, 6.07, 18.33], [2.95, 3.46, 18.27], [7.46, 0.86, 18.34], [10.45, 6.07, 18.31], [8.95, 3.48, 18.37], [7.45, 7.82, 18.95], [5.93, 5.21, 19.01], [4.45, 2.59, 18.93], [4.45, 7.83, 18.95], [2.93, 5.2, 18.9], [1.44, 2.61, 18.94], [10.45, 7.82, 18.91], [8.96, 5.22, 19.01], [7.45, 2.59, 19.01], [12.39, 8.84, 12.09]]}, "run_times": ["search for forms and paths on the learned potential PET-MAD (145 atoms): 1,977 s on 16 vCPUs (Intel Xeon).", "r²SCAN relaxations of forms, paths and saddles in the DFT code, 12 runs (145 atoms): 23 to 100 s each on one H100.", "force constants on the learned potential PET-MAD, from which DFT's optimiser starts, 10 runs (145 atoms): 38 to 237 s each on 8 vCPUs (AMD EPYC, Intel Xeon).", "search for forms and paths on the learned potential PET-MAD, 14 runs (82 to 145 atoms): 2 to 833 s each on 8 vCPUs (AMD EPYC, Intel Xeon).", "r²SCAN single point, with a search for lower electronic states, in the DFT code, 18 runs (144 to 433 atoms): 36 to 85 s each on one H100.", "PBEsol stresses of the perfect crystal, for its lattice, in the DFT code (3 atoms): 20 s on 16 vCPUs (AMD EPYC).", "PBEsol single point, with a search for lower electronic states, in the DFT code, 8 runs (144 to 433 atoms): 21 to 42 s each on one H100.", "RPBE stresses of the perfect crystal, for its lattice, in the DFT code (3 atoms): 19 s on 16 vCPUs (AMD EPYC).", "RPBE single point, with a search for lower electronic states, in the DFT code, 8 runs (144 to 433 atoms): 23 to 42 s each on one H100.", "r²SCAN relaxations of forms, paths and saddles in the DFT code, 4 runs (82 atoms): 251 to 502 s each on 8 vCPUs (AMD EPYC 9755, Intel Xeon).", "r²SCAN single point, with a search for lower electronic states, in the DFT code, 5 runs (81 to 82 atoms): 350 to 1,269 s each on 8 vCPUs (AMD EPYC, AMD EPYC 9755, Intel Xeon, Intel Xeon 6975P-C).", "PBEsol single point, with a search for lower electronic states, in the DFT code, 4 runs (81 to 82 atoms): 134 to 253 s each on 8 vCPUs (AMD EPYC, AMD EPYC 9755).", "RPBE single point, with a search for lower electronic states, in the DFT code, 4 runs (81 to 82 atoms): 151 to 227 s each on 8 vCPUs (AMD EPYC, AMD EPYC 9755).", "r²SCAN relaxation (82 atoms): 84 s on 8 vCPUs (AMD EPYC).", "rev-vdW-DF2 stresses of the perfect crystal, for its lattice, in the DFT code (3 atoms): 36 s on 16 vCPUs (Intel Xeon).", "rev-vdW-DF2 single point, with a search for lower electronic states, in the DFT code, 2 runs (81 to 82 atoms): 183 to 249 s each on 8 vCPUs (AMD EPYC, Intel Xeon).", "r²SCAN relaxation (433 atoms): 38 s on one H100.", "rev-vdW-DF2 single point, with a search for lower electronic states, in the DFT code, 2 runs (432 to 433 atoms): 29 to 45 s each on one H100."]}